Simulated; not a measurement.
{"formula": "SrCa6O(PO4)4", "space_group": "R-3m", "property": "phonon spectrum", "method": {"name": "harmonic phonons by finite displacements in r²SCAN", "program": "Our DFT code for the forces and phonopy 4.13 for the interpolation, with our own scripts for the force constants and sums", "known_error": "In our tests of r²SCAN, 11 of 136 crystals with a measured structure had an imaginary mode, and in 7 crystals whose lowest mode was at 20i to 73i cm⁻¹, VASP's lay within 9 cm⁻¹ of it."}, "notes": ["The force constants are from frozen waves at 4 distinct wavevectors, on a superlattice that is at least 14 Å across.", "The LO–TO splitting is from Born charges and ε∞ found by perturbation theory in our DFT code with r²SCAN.", "The optical frequencies at Γ are without the shift of the longitudinal modes.", "The zone's boundary is listed only where a wave doubles the cell.", "The dispersion's lines are in the reciprocal axes of the conventional cell, and run from Γ up to the wave that doubles the primitive cell. A point with * is interpolated, which is least sure for the lowest branches, and can make a real mode imaginary. At ζ = 0 the longitudinal modes have their shift for that direction.", "A negative frequency is an imaginary one.", "Wavevectors q are in the reciprocal axes of the conventional cell.", "The remaining notes are on the crystal's structure and ground state.", "The gap in r²SCAN is typically 20 to 30% too narrow, by our tests."], "caution": "Some of these results are doubtful; see the notes after them.", "values": {"has_imaginary_modes": true, "most_imaginary_frequency_cm-1": -74, "most_imaginary_at": "q = (0, 1/2, 1)", "highest_frequency_cm-1": 1147, "optical_frequencies_at_gamma_cm-1": [27, 27, 51, 51, 81, 84, 84, 110, 110, 119, 134, 138, 151, 152, 152, 173, 177, 177, 179, 179, 192, 192, 202, 215, 215, 217, 228, 232, 232, 266, 266, 267, 272, 272, 288, 289, 296, 296, 300, 304, 304, 329, 329, 334, 359, 419, 419, 437, 437, 440, 440, 473, 473, 550, 550, 557, 562, 579, 579, 584, 584, 586, 597, 605, 605, 930, 933, 982, 982, 1010, 1017, 1022, 1022, 1026, 1026, 1042, 1086, 1086, 1090, 1090, 1097], "highest_longitudinal_frequency_at_gamma_cm-1": 1147, "frequencies_at_zone_boundary_cm-1": {"q = (0, 1/2, 1)": [-74, 34, 51, 63, 71, 76, 84, 86, 105, 106, 108, 132, 138, 144, 155, 163, 166, 170, 183, 184, 187, 190, 199, 201, 204, 211, 223, 224, 225, 232, 233, 237, 246, 246, 262, 265, 270, 271, 273, 284, 292, 293, 298, 308, 328, 345, 348, 366, 428, 431, 436, 439, 447, 456, 459, 463, 549, 559, 560, 565, 574, 581, 583, 588, 590, 603, 604, 606, 931, 931, 982, 982, 1013, 1014, 1018, 1023, 1032, 1041, 1046, 1083, 1084, 1097, 1107, 1144], "q = (1/2, 0, 1/2)": [-33, 34, 51, 76, 81, 84, 86, 98, 108, 111, 123, 125, 135, 142, 143, 153, 161, 165, 170, 175, 184, 190, 193, 197, 207, 207, 220, 223, 224, 226, 242, 245, 246, 247, 249, 256, 262, 272, 282, 290, 296, 299, 300, 310, 335, 340, 351, 381, 426, 427, 435, 438, 450, 454, 455, 463, 549, 556, 561, 565, 571, 579, 584, 589, 591, 606, 606, 606, 930, 931, 983, 983, 1014, 1014, 1015, 1016, 1032, 1044, 1060, 1073, 1087, 1094, 1108, 1143], "q = (0, 0, 3/2)": [-13, -13, 20, 20, 67, 67, 78, 78, 91, 117, 117, 119, 119, 125, 134, 150, 150, 152, 166, 166, 166, 185, 185, 194, 194, 202, 211, 212, 212, 235, 235, 245, 259, 259, 271, 271, 288, 289, 296, 296, 299, 309, 309, 330, 330, 335, 347, 383, 417, 417, 440, 440, 446, 446, 467, 467, 550, 550, 562, 565, 580, 580, 584, 584, 594, 599, 604, 604, 930, 933, 982, 983, 1016, 1022, 1022, 1026, 1026, 1041, 1088, 1088, 1089, 1089, 1094, 1104]}, "dispersion_cm-1": {"(ζ, 0, 0)": {"ζ = 0": [0, 0, 0, 27, 51, 51, 54, 81, 84, 87, 110, 110, 119, 134, 138, 151, 152, 152, 173, 177, 179, 179, 192, 192, 202, 207, 215, 215, 217, 228, 232, 232, 266, 266, 267, 272, 275, 288, 289, 296, 300, 304, 304, 311, 329, 334, 359, 391, 419, 419, 437, 437, 440, 440, 473, 475, 550, 557, 560, 562, 579, 579, 584, 586, 597, 605, 605, 605, 929, 933, 982, 982, 1010, 1017, 1022, 1022, 1026, 1042, 1053, 1086, 1086, 1090, 1097, 1147], "ζ = 3/4*": [-31, -30, 34, 63, 65, 73, 82, 91, 102, 113, 115, 121, 132, 134, 141, 148, 154, 168, 168, 172, 184, 191, 193, 194, 197, 202, 206, 213, 215, 231, 233, 248, 254, 255, 268, 271, 278, 281, 288, 294, 295, 299, 304, 306, 335, 336, 358, 374, 421, 425, 439, 440, 445, 448, 463, 467, 549, 553, 559, 563, 577, 580, 584, 587, 594, 602, 605, 605, 930, 932, 982, 983, 1015, 1016, 1017, 1030, 1030, 1044, 1052, 1080, 1087, 1092, 1106, 1134], "ζ = 3/2": [-74, 34, 51, 63, 71, 76, 84, 86, 105, 106, 108, 132, 138, 144, 155, 163, 166, 170, 183, 184, 187, 190, 199, 201, 204, 211, 223, 224, 225, 232, 233, 237, 246, 246, 262, 265, 270, 271, 273, 284, 292, 293, 298, 308, 328, 345, 348, 366, 428, 431, 436, 439, 447, 456, 459, 463, 549, 559, 560, 565, 574, 581, 583, 588, 590, 603, 604, 606, 931, 931, 982, 982, 1013, 1014, 1018, 1023, 1032, 1041, 1046, 1083, 1084, 1097, 1107, 1144]}, "(ζ, ζ, 0)": {"ζ = 0": [0, 0, 0, 27, 51, 51, 54, 81, 84, 87, 110, 110, 119, 134, 138, 151, 152, 152, 173, 177, 179, 179, 192, 192, 202, 207, 215, 215, 217, 228, 232, 232, 266, 266, 267, 272, 275, 288, 289, 296, 300, 304, 304, 311, 329, 334, 359, 391, 419, 419, 437, 437, 440, 440, 473, 475, 550, 557, 560, 562, 579, 579, 584, 586, 597, 605, 605, 605, 929, 933, 982, 982, 1010, 1017, 1022, 1022, 1026, 1042, 1053, 1086, 1086, 1090, 1097, 1147], "ζ = 1/3*": [-36, 30, 55, 63, 68, 76, 83, 98, 105, 122, 128, 136, 139, 148, 156, 157, 160, 162, 176, 182, 185, 189, 191, 200, 202, 207, 214, 228, 232, 235, 238, 244, 245, 249, 250, 258, 264, 271, 276, 284, 289, 293, 298, 301, 329, 348, 362, 369, 429, 433, 435, 436, 454, 455, 455, 458, 546, 560, 560, 568, 571, 576, 580, 590, 590, 601, 609, 610, 931, 931, 982, 983, 1011, 1016, 1016, 1024, 1024, 1043, 1051, 1079, 1097, 1097, 1102, 1141], "ζ = 1/2": [-74, 34, 51, 63, 71, 76, 84, 86, 105, 106, 108, 132, 138, 144, 155, 163, 166, 170, 183, 184, 187, 190, 199, 201, 204, 211, 223, 224, 225, 232, 233, 237, 246, 246, 262, 265, 270, 271, 273, 284, 292, 293, 298, 308, 328, 345, 348, 366, 428, 431, 436, 439, 447, 456, 459, 463, 549, 559, 560, 565, 574, 581, 583, 588, 590, 603, 604, 606, 931, 931, 982, 982, 1013, 1014, 1018, 1023, 1032, 1041, 1046, 1083, 1084, 1097, 1107, 1144]}, "(0, 0, ζ)": {"ζ = 0": [0, 0, 0, 27, 27, 51, 51, 84, 84, 102, 110, 110, 119, 134, 138, 151, 152, 152, 177, 177, 179, 179, 192, 192, 196, 202, 215, 215, 217, 232, 232, 266, 266, 267, 272, 272, 288, 289, 296, 296, 297, 304, 304, 311, 329, 329, 334, 399, 419, 419, 437, 437, 440, 440, 473, 473, 550, 550, 561, 562, 579, 579, 584, 584, 597, 597, 605, 605, 930, 933, 982, 984, 1017, 1022, 1022, 1026, 1026, 1042, 1086, 1086, 1090, 1090, 1093, 1104], "ζ = 3/4*": [-30, -30, 39, 39, 59, 59, 65, 79, 79, 99, 118, 118, 119, 134, 138, 148, 148, 151, 172, 172, 181, 183, 183, 193, 193, 202, 211, 211, 217, 235, 235, 253, 261, 261, 271, 271, 288, 289, 296, 296, 299, 306, 306, 323, 330, 330, 340, 392, 418, 418, 440, 440, 441, 441, 470, 470, 550, 550, 561, 564, 579, 579, 584, 584, 595, 599, 605, 605, 930, 933, 982, 983, 1017, 1022, 1022, 1026, 1026, 1041, 1087, 1087, 1090, 1090, 1094, 1104], "ζ = 7/8*": [-31, -31, 44, 44, 55, 55, 75, 80, 80, 99, 119, 119, 119, 134, 137, 147, 147, 151, 171, 171, 177, 184, 184, 193, 193, 202, 210, 210, 216, 236, 236, 251, 260, 260, 271, 271, 288, 289, 296, 296, 299, 307, 307, 326, 330, 330, 342, 390, 417, 417, 440, 440, 442, 442, 469, 469, 550, 550, 561, 564, 579, 579, 584, 584, 594, 599, 605, 605, 930, 933, 982, 983, 1017, 1022, 1022, 1026, 1026, 1041, 1087, 1087, 1090, 1090, 1094, 1104], "ζ = 3/2": [-13, -13, 20, 20, 67, 67, 78, 78, 91, 117, 117, 119, 119, 125, 134, 150, 150, 152, 166, 166, 166, 185, 185, 194, 194, 202, 211, 212, 212, 235, 235, 245, 259, 259, 271, 271, 288, 289, 296, 296, 299, 309, 309, 330, 330, 335, 347, 383, 417, 417, 440, 440, 446, 446, 467, 467, 550, 550, 562, 565, 580, 580, 584, 584, 594, 599, 604, 604, 930, 933, 982, 983, 1016, 1022, 1022, 1026, 1026, 1041, 1088, 1088, 1089, 1089, 1094, 1104]}}, "density_of_states": {"bin_width_cm-1": 100, "percent_of_modes": [9, 19, 21, 7, 10, 11, 3, 0, 0, 5, 12, 2], "percent_imaginary": 1.3}, "mean_frequency_cm-1": null, "zero_point_energy_meV_per_atom": null, "vibrational_entropy_J_per_K_mol_atoms": null, "isochoric_heat_capacity_J_per_K_mol_atoms": null}, "structure": {"cell": {"a": 7.046, "c": 25.005}, "sites": [["Sr", "3a", 0, 0, 0], ["Ca", "18h", 0.1556, 0.8444, 0.4358], ["P", "6c", 0, 0, 0.1323], ["P", "6c", 0, 0, 0.3177], ["O", "3b", 0, 0, 0.5], ["O", "6c", 0, 0, 0.1942], ["O", "6c", 0, 0, 0.3798], ["O", "18h", 0.1191, 0.8809, 0.1133], ["O", "18h", 0.1186, 0.8814, 0.7039]], "relaxed_in": "r²SCAN", "starting_structure": "a guess, made by putting other elements into another crystal's structure, and relaxing or resizing it with learned potentials"}, "ground_state": {"method": "r²SCAN", "program": "our DFT code", "energy_above_hull_meV_per_atom": 0, "magnetic_order": "none"}, "notes_on_the_results": {"notes": ["There are imaginary modes at 3 of the 4 wavevectors that were calculated. The lowest calculated mode is 74i cm⁻¹ at q = (0, 1/2, 1). It has 73% of its kinetic energy on O and 19% on Ca. O moves furthest. So the crystal would distort at 0 K, unless zero-point motion prevents it. Heat can make such a structure stable, which harmonic phonons can't show.", "The sums over the modes don't count as values, since they need every mode to be real. With every imaginary mode, which is 1.3% of all, taken as a real one of the same size, the sums over the zone give a mean frequency of 435 cm⁻¹, a zero-point energy of 80.8 meV per atom, and at 298 K an entropy of 19.7 and a heat capacity of 17.5 J/(K·mol of atoms). The lowest gap in the spectrum runs from 399 to 417 cm⁻¹."]}, "run_times": {"this_property": ["Our DFT code, r²SCAN single point (28 atoms, 32 k-points): 16 s on 4 vCPUs (AMD EPYC).", "Our DFT code, r²SCAN single point, 87 runs: from 9 s (28 atoms, 32 k-points) to 23 s (56 atoms, 16 k-points) on 16 vCPUs, summing to 23 min.", "Our DFT code, r²SCAN DFPT permittivity and Born charges with their ground state (28 atoms, 36 k-points, further k-points of its own for the field's response): 15 s on 16 vCPUs (AMD EPYC).", "phonopy, phonon spectrum and thermal properties from given force constants (28 atoms): 8 s on 4 vCPUs (AMD EPYC).", "phonopy, phonon density of states from given force constants (28 atoms): 5 s on 4 vCPUs (AMD EPYC).", "phonopy, phonon dispersion from given force constants (28 atoms): 3 s on 4 vCPUs (AMD EPYC).", "Together these used 6.3 vCPU-hours."]}}